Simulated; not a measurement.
{"formula": "Zr2NbRu5Si2", "space_group": "P4/mbm", "property": "orbital make-up of the electronic states", "method": {"name": "r²SCAN, with Löwdin's projections of the states", "program": "our DFT code", "known_error": "In our tests on 61 crystals, our DFT code and VASP agreed within 0.05 eV on a centre and 1 point on a share nine times in ten, but another choice of orbitals often changes a share by 10 to 60% of itself, and typically moves a centre by 0.1 eV, or by 0.3 for an early metal's d and 0.7 for a metal's p."}, "notes": ["Our DFT code projects the states on free atoms' orbitals, made orthogonal by Löwdin's method, and our own script averages over energy, so counts and shares are approximate.", "A shell's centre is the mean energy of the middle 80% of its filled states, over all its element's atoms, and its marks are the means around their 10% and 90% points. Its count includes its share of the bonds, so a formally empty shell has one too.", "Energies are from the Fermi level, and states are counted down to −12 eV, or −17 for Zr 4d, Nb 4d and Si 3p. A shell may have gaps between its marks, so its centre is a mean and needn't be a level. Weight in a distant band can pull a mark far out, and the centre too.", "Densities of states are of both spins, and are converged to about 5%, except beside narrow peaks and in dips. Those at the Fermi level are averaged over about 0.1 eV, so beside a steep edge they take in its tail.", "The rest of the states lies in shells that aren't named, such as most elements' outer s, or in no orbital, as between the atoms. Most metals' empty p shells aren't projected on, so their neighbours' counts and shares take in part of that weight."], "values": {"filled_shells": {"Zr 4d": {"electrons_per_atom": 2.8, "centre_eV": -2.94, "lower_mark_eV": -5.8, "upper_mark_eV": -1.0}, "Nb 4d": {"electrons_per_atom": 3.9, "centre_eV": -3.27, "lower_mark_eV": -5.0, "upper_mark_eV": -1.5}, "Ru 4d": {"electrons_per_atom": 7.4, "centre_eV": -3.12, "lower_mark_eV": -5.4, "upper_mark_eV": -1.3}, "Si 3p": {"electrons_per_atom": 2.7, "centre_eV": -4.87, "lower_mark_eV": -6.6, "upper_mark_eV": -1.9}}, "states_at_the_fermi_level_per_eV_per_atom": 0.46, "mean_states_per_eV_per_atom_in_ranges_from_the_fermi_level": {"−1.5 to 0 eV": 0.49, "−0.3 to 0 eV": 0.29, "0 to 0.3 eV": 0.47, "0 to 1.5 eV": 0.91}, "shares_at_the_fermi_level_percent": {"Ru 4d": 60, "Zr 4d": 23, "Nb 4d": 5, "Si 3p": 4, "the rest": 8}, "states_at_the_fermi_level_per_eV_per_atom_of_its_element": {"Zr 4d": 0.53, "Nb 4d": 0.21, "Ru 4d": 0.55, "Si 3p": 0.088}}, "structure": {"cell": {"a": 9.676, "c": 3.3}, "sites": [["Zr", "4g", 0.1733, 0.6733, 0], ["Nb", "2a", 0, 0, 0], ["Ru", "2c", 0, 0.5, 0.5], ["Ru", "8j", 0.0703, 0.2089, 0.5], ["Si", "4g", 0.3756, 0.8756, 0]], "relaxed_in": "r²SCAN", "starting_structure": "a guess, made by putting other elements into another crystal's structure, and relaxing or resizing it with learned potentials"}, "ground_state": {"method": "r²SCAN", "program": "our DFT code", "energy_above_hull_meV_per_atom": 0, "magnetic_order": "none"}, "notes_on_the_results": {"notes": ["Within 1.5 eV of the Fermi level the density of states, per eV and atom and averaged over about 0.1 eV, is highest (1.32) at +1.10 eV. Within 1.5 eV of the Fermi level it is lowest (0.13) at −0.30 eV."]}, "run_times": {"this_property": ["Our DFT code, r²SCAN single point with density of states (20 atoms, 176 k-points, 980-point k-mesh for the density of states): 37 s on 16 vCPUs (AMD EPYC)."]}}